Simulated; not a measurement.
{"material": "amorphous Si₆₅La₂₆Ta₉ oxide", "family": "silicate, aluminate and oxynitride glasses", "design": {"Al": 0, "Mg": 0, "Sr": 0, "La": 26, "Y": 0, "Sc": 0, "Ta": 9, "Ti": 0, "nitrogen": 0}, "nominal_atomic_percent": {"Si": 22.3, "La": 8.92, "Ta": 3.09, "O": 65.69}, "method": "One small cell of this glass, which a learned potential quenched from the melt. r²SCAN in the DFT code relaxed the atoms without spin, in a cell whose volume the potential had set, and HSE06 was run on the result. A gap lies between a cell's highest filled and lowest empty levels at Γ, so tail and defect states count. The formation energy is from the elements' crystals and O₂ and N₂ molecules, with no correction. The quench is many orders of magnitude faster than any real melt's, and the glass has no hydrogen or pores, so a deposited film may be denser or lighter. This composition may crystallise or unmix when it is really melted.", "check_against_measurements": "None of these values has been checked against measurements.", "atoms_in_the_cell": {"La": 7, "O": 54, "Si": 18, "Ta": 3}, "shows_crystalline_order": false, "formation_energy_ev_per_atom": -3.123, "r2scan_gap_ev": 4.51, "hse06_gap_ev": 5.713, "relaxation": {"converged": true, "steps": 9, "energy_change_ev": -0.199, "largest_force_left_ev_per_angstrom": 0.031}, "structure_from_the_learned_potential": {"cubic_cell_side_angstrom": 10.714, "positions_angstrom": {"La": [[8.432, 10.084, 7.034], [8.821, 6.711, 0.653], [6.787, 5.4, 5.181], [2.519, 5.887, 2.7], [10.619, 10.145, 1.166], [7.234, 1.629, 3.268], [0.393, 8.59, 4.802]], "O": [[2.653, 7.171, 6.204], [4.684, 1.331, 5.053], [8.781, 9.216, 4.807], [4.451, 8.008, 2.159], [10.606, 5.921, 9.461], [8.82, 2.971, 2.488], [4.978, 1.031, 2.471], [8.547, 10.553, 2.436], [10.002, 4.233, 0.536], [3.59, 9.977, 3.822], [1.101, 3.527, 9.514], [7.23, 1.154, 5.641], [2.106, 9.688, 6.947], [2.624, 1.758, 3.423], [4.495, 6.196, 4.532], [10.527, 7.919, 7.007], [5.574, 2.804, 6.994], [7.104, 5.926, 9.35], [0.417, 2.851, 4.224], [0.617, 3.818, 6.979], [3.078, 3.218, 7.818], [2.399, 4.75, 5.129], [6.26, 3.82, 3.377], [0.402, 6.104, 4.262], [7.586, 3.235, 9.491], [6.489, 6.26, 2.718], [6.634, 8.682, 8.497], [10.539, 10.693, 6.34], [1.342, 1.397, 7.978], [6.83, 7.877, 0.751], [2.035, 7.678, 8.738], [4.312, 4.9, 1.828], [6.7, 4.583, 0.766], [5.15, 4.212, 9.197], [10.555, 8.207, 0.075], [4.837, 10.179, 9.741], [9.058, 4.587, 5.346], [0.517, 2.091, 1.719], [9.368, 8.145, 2.525], [8.784, 7.746, 9.003], [0.21, 9.893, 8.848], [3.677, 2.037, 10.56], [1.905, 8.3, 2.683], [0.554, 0.13, 3.4], [3.201, 10.187, 1.224], [5.542, 0.056, 7.256], [1.6, 5.407, 0.729], [7.927, 0.676, 8.802], [9.199, 1.676, 0.186], [6.541, 1.32, 0.342], [4.474, 5.193, 6.872], [6.731, 8.785, 3.257], [4.296, 8.506, 7.715], [7.331, 6.817, 6.837]], "Si": [[1.508, 2.996, 8.057], [2.755, 8.253, 7.424], [8.336, 9.164, 3.262], [7.772, 1.681, 10.016], [7.397, 7.221, 8.369], [6.077, 7.778, 2.146], [3.472, 5.81, 5.696], [6.593, 4.449, 9.862], [4.539, 3.817, 7.763], [5.767, 1.339, 6.281], [3.269, 9.122, 2.448], [0.87, 10.645, 7.547], [3.921, 0.857, 3.709], [5.3, 9.575, 8.342], [1.0, 1.671, 3.273], [0.61, 4.778, 10.381], [9.794, 2.785, 1.259], [5.843, 4.799, 2.162]], "Ta": [[4.609, 0.727, 0.462], [0.083, 7.803, 8.867], [0.186, 4.459, 5.208]]}}, "structure_relaxed_by_dft": {"cubic_cell_side_angstrom": 10.714, "positions_angstrom": {"La": [[8.443, 10.095, 7.01], [8.856, 6.731, 0.695], [6.792, 5.532, 5.148], [2.531, 5.84, 2.728], [10.558, 10.2, 1.116], [7.218, 1.7, 3.251], [0.418, 8.58, 4.791]], "O": [[2.677, 7.093, 6.256], [4.659, 1.338, 5.059], [8.831, 9.259, 4.812], [4.503, 8.076, 2.156], [10.689, 5.907, 9.4], [8.815, 3.03, 2.466], [4.963, 1.065, 2.471], [8.506, 10.582, 2.438], [9.945, 4.217, 0.455], [3.561, 10.016, 3.818], [1.112, 3.481, 9.533], [7.214, 1.163, 5.628], [2.126, 9.628, 6.955], [2.611, 1.805, 3.413], [4.488, 6.224, 4.528], [10.489, 7.933, 7.032], [5.535, 2.655, 7.115], [7.083, 5.917, 9.325], [0.391, 2.88, 4.161], [0.577, 3.779, 6.983], [3.052, 3.291, 7.802], [2.392, 4.738, 5.135], [6.249, 3.872, 3.376], [0.373, 6.095, 4.321], [7.569, 3.241, 9.474], [6.494, 6.285, 2.689], [6.642, 8.683, 8.572], [10.573, 10.682, 6.346], [1.404, 1.371, 7.965], [6.909, 7.965, 0.799], [2.024, 7.656, 8.754], [4.315, 4.915, 1.776], [6.701, 4.59, 0.76], [5.13, 4.202, 9.208], [10.538, 8.217, 0.096], [4.774, 10.249, 9.659], [9.028, 4.561, 5.346], [0.486, 2.093, 1.686], [9.412, 8.187, 2.553], [8.798, 7.716, 9.05], [0.261, 9.878, 8.862], [3.654, 2.007, 10.608], [1.958, 8.243, 2.753], [0.569, 0.139, 3.347], [3.161, 10.189, 1.236], [5.585, 10.646, 7.173], [1.497, 5.362, 0.794], [7.946, 0.684, 8.805], [9.162, 1.664, 0.194], [6.507, 1.346, 0.316], [4.585, 5.101, 6.791], [6.776, 8.764, 3.32], [4.322, 8.424, 7.741], [7.363, 6.917, 6.841]], "Si": [[1.496, 2.982, 8.05], [2.776, 8.197, 7.444], [8.362, 9.2, 3.276], [7.744, 1.689, 10.006], [7.406, 7.232, 8.393], [6.111, 7.824, 2.162], [3.497, 5.754, 5.692], [6.579, 4.455, 9.861], [4.549, 3.776, 7.766], [5.747, 1.279, 6.273], [3.267, 9.127, 2.464], [0.91, 10.613, 7.548], [3.904, 0.886, 3.702], [5.298, 9.543, 8.339], [0.995, 1.687, 3.234], [0.595, 4.758, 10.365], [9.765, 2.8, 1.235], [5.832, 4.828, 2.145]], "Ta": [[4.599, 0.699, 0.472], [0.101, 7.81, 8.87], [0.139, 4.446, 5.216]]}}, "run_times": ["a learned potential's quench at 7 K/ps in LAMMPS, 4 melts to a run, 4 runs (399 to 400 atoms): 3,709 to 4,200 s each on 4 vCPUs (AMD EPYC).", "a learned potential's quench of 6 small cells in LAMMPS (82 atoms): 205 s on 4 vCPUs (AMD EPYC).", "r²SCAN relaxation, 6 runs (81 to 82 atoms): 50 to 122 s each on 16 vCPUs (AMD EPYC, Intel Xeon).", "r²SCAN single point, 6 runs (81 to 82 atoms): 7 to 18 s each on 16 vCPUs (AMD EPYC, Intel Xeon).", "HSE06 single point, 6 runs (81 to 82 atoms): 15 to 77 s each on 16 vCPUs (AMD EPYC, Intel Xeon)."]}